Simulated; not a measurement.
{"formula": "La2Zn3In3", "space_group": "Pmmm", "property": "relaxed structure and formation energy", "method": {"name": "r²SCAN", "program": "dft", "known_error": "On alloys and other crystals with few anions or none in our tests, it missed measured formation enthalpies by 0.05 eV per atom and volumes by 1.5% on average. Its competing phases and elements may have used any of our builds. Put on one zero, their energies agreed within 0.13 meV per atom in nine of ten, but about one magnetic run in fifty ended in another state."}, "notes": ["The hull is built from a list of measured and predicted phases of these elements, in the same method. Most of those were relaxed by a learned potential and then loosely by DFT, which in a few left the potential's cell as it was.", "The states at the Fermi level are averaged over about 0.1 eV.", "A label such as Zn1 counts that element's sites, in the structure's order.", "The formation energy is relative to double hcp La, hcp Zn and tetragonal In.", "Our list of phases has no other structure of this formula, so none was compared."], "values": {"formation_energy_eV_per_atom": -0.347, "energy_above_hull_meV_per_atom": 200, "cohesive_energy_eV_per_atom": 2.78, "band_gap_eV": 0.0, "states_at_fermi_level_per_eV_per_atom": 0.51, "unenhanced_sommerfeld_coefficient_mJ_per_K2_per_mol_of_atoms": 1.21, "density_g_per_cm3": 6.92, "volume_Å3_per_atom": 24.55, "magnetic_order": "none", "dimensions_of_bonding": 3, "is_polar": false, "nearest_neighbours_Å": {"Zn–In": 3.11, "La–Zn": 3.2}, "neighbours": {"La": "6 Zn (2 at 3.20 and 4 at 3.24 Å) and 6 In (2 at 3.27, 2 at 3.29 and 2 at 3.36 Å) [cuboctahedron]", "Zn1": "4 La at 3.20 Å and 4 In at 3.23 Å", "Zn2": "6 In (2 at 3.11, 2 at 3.18 and 2 at 3.40 Å) and 4 La at 3.24 Å", "In1": "8 Zn (4 at 3.23 and 4 at 3.40 Å) and 4 La at 3.27 Å [cuboctahedron]", "In2": "4 Zn at 3.11 Å, 4 In at 3.23 Å and 4 La at 3.36 Å [cuboctahedron]", "In3": "4 Zn at 3.18 Å, 4 In at 3.23 Å and 4 La at 3.29 Å [cuboctahedron]"}, "shortest_distances_of_other_pairs_Å": {"Zn–Zn": 3.46}, "lowest_mixture_of_other_formulas": [{"formula": "LaZn2In2", "space_group": "I4/mmm", "share_of_atoms": 0.625, "formation_energy_eV_per_atom": -0.514, "structure_is_by_analogy": true}, {"formula": "LaZnIn", "space_group": "P6_3mc", "share_of_atoms": 0.375, "formation_energy_eV_per_atom": -0.6, "structure_is_from": "our own calculations"}], "energy_above_that_mixture_meV_per_atom": 200}, "structure": {"cell": {"a": 4.658, "b": 4.463, "c": 9.448}, "sites": [["La", "2q", 0, 0, 0.2434], ["Zn", "1e", 0, 0.5, 0], ["Zn", "2t", 0.5, 0.5, 0.2711], ["In", "1b", 0.5, 0, 0], ["In", "1d", 0.5, 0, 0.5], ["In", "1g", 0, 0.5, 0.5]], "relaxed_in": "r²SCAN", "before_relaxation": {"source": "a guess, made by putting other elements into a known structure and scaling its cell", "space_group": "Pmmm", "cell": {"a": 4.572, "b": 4.62, "c": 9.087}, "sites": [["La", "2q", 0, 0, 0.2496], ["Zn", "1e", 0, 0.5, 0], ["Zn", "2t", 0.5, 0.5, 0.2513], ["In", "1b", 0.5, 0, 0], ["In", "1d", 0.5, 0, 0.5], ["In", "1g", 0, 0.5, 0.5]]}}, "notes_on_the_results": {"notes": ["DFT reaches this structure both by itself and after a learned potential has taken the relaxation's first steps. No distortion of lower symmetry was looked for, except any that an order of spins or orbitals brings, so the crystal may be unstable against one.", "No lower state came from starting with parallel or opposed spins."]}, "run_times": {"relaxation_and_ground_state": ["The learned potential PET-MAD, first guess at the structure, which DFT may not use (8 atoms): 9 s on 4 vCPUs (AMD EPYC).", "r²SCAN single point, 10 runs (8 atoms): from 9 s (180 k-points, light settings) to 24 s (180 k-points, spin-polarised, light settings) on 4 vCPUs (AMD EPYC), summing to 2.7 min.", "r²SCAN single point, 4 runs (16 atoms, spin-polarised, light settings): from 10 s to 11 s (both of those: 90 k-points) on 16 vCPUs (AMD EPYC), summing to 42 s.", "r²SCAN relaxation, 3 runs (8 atoms, 196 k-points): from 7 s (2 steps) to 58 s (spin-polarised, 17 steps) on 16 vCPUs (AMD EPYC), summing to 1.8 min.", "r²SCAN relaxation (8 atoms, 72 k-points, 7 steps): 19 s on 4 vCPUs (AMD EPYC).", "r²SCAN single point with band energies (8 atoms, 216 k-points, bands at 203 k-points): 14 s on 16 vCPUs (AMD EPYC).", "Together these used 56 vCPU-minutes."]}}